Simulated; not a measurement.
{"formula": "Bi2ZnO4", "space_group": "C2/m", "property": "dielectric response", "method": {"name": "r²SCAN perturbation theory for the field, and r²SCAN+rVV10 finite displacements for the vibrations, at 0 K", "program": "dft", "known_error": "In our tests of r²SCAN on salts of Pb or Bi, without spin–orbit coupling, no electronic permittivity under 10 was compared with a measurement."}, "notes": ["The indices and the reflectance, at normal incidence, hold well below the gap and above the vibrations, and the polarisability is by Clausius and Mossotti's relation. A single permittivity is a mean over directions, and the single index and the reflectance follow from the mean electronic permittivity. The principal indices are listed lowest first, and the birefringence is their spread.", "Tensors have x along a and y in the plane of a and b, and a Born tensor is that of the atom at its site's listed position, with a row for each direction of the field. An element's sites are numbered in the structure's order.", "The listed frequencies are harmonic, at Γ and transverse, with each degenerate set given once, and a negative one is imaginary. Stability away from Γ wasn't calculated.", "The remaining notes are on the crystal's structure and ground state.", "The gap of an oxide of Zn, Cd, In or tetravalent Sn in r²SCAN+rVV10 is often half the real one.", "With spin–orbit coupling a gap in r²SCAN+rVV10 is usually too narrow, so it needn't be nearer the real one than the gap without."], "caution": "Some of these results are doubtful; see the notes after them.", "values": {"static_permittivity": null, "electronic_permittivity": 5.48, "ionic_permittivity": null, "refractive_index": 2.34, "principal_refractive_indices": [2.225, 2.268, 2.517], "birefringence": 0.293, "reflectance_below_the_gap": 0.161, "electronic_polarisability_Å3_per_formula_unit": 14.8, "static_permittivity_tensor": null, "electronic_permittivity_tensor": [[5.02, 0, -0.09], [0, 6.34, 0], [-0.09, 0, 5.07]], "born_charges_e": [{"site": "Bi1", "mean": 3.97, "tensor": [[3.08, 0, -0.15], [0, 5.05, 0], [-0.33, 0, 3.77]]}, {"site": "Bi2", "mean": 3.93, "tensor": [[2.94, 0, 0.09], [0, 5.37, 0], [0.34, 0, 3.48]]}, {"site": "Zn1", "mean": 2.38, "tensor": [[3.07, 0, -0.64], [0, 2.48, 0], [-0.31, 0, 1.58]]}, {"site": "Zn2", "mean": 2.4, "tensor": [[3.11, 0, 0.61], [0, 2.52, 0], [0.31, 0, 1.58]]}, {"site": "O1", "mean": -2.5, "tensor": [[-2.34, 0, -0.1], [0, -3.29, 0], [-0.51, 0, -1.88]]}, {"site": "O2", "mean": -2.53, "tensor": [[-2.22, 0, 0.14], [0, -3.61, 0], [0.57, 0, -1.76]]}, {"site": "O3", "mean": -2.6, "tensor": [[-2.23, 0, -0.2], [0, -3.0, 0], [-0.19, 0, -2.57]]}, {"site": "O4", "mean": -2.65, "tensor": [[-2.31, 0, 0.24], [0, -3.03, 0], [0.11, 0, -2.62]]}], "infrared_active_frequencies_cm-1": [-8, 34, 35, 51, 77, 115, 121, 131, 133, 154, 177, 267, 279, 383, 392, 394, 396, 438, 492, 517, 584], "permittivity_that_each_adds": null, "other_optical_frequencies_cm-1": [39, 46, 83, 96, 134, 144, 240, 270, 279, 311, 355, 362, 370, 416, 458, 479, 493, 512], "highest_polar_longitudinal_frequency_cm-1": 592}, "structure": {"cell": {"a": 10.201, "b": 3.371, "c": 13.038, "beta": 112.34}, "sites": [["Bi", "4i", 0.2123, 0, 0.3657], ["Bi", "4i", 0.3422, 0, 0.1346], ["Zn", "2a", 0, 0, 0], ["Zn", "2c", 0, 0, 0.5], ["O", "4i", 0.0098, 0, 0.8529], ["O", "4i", 0.1547, 0, 0.6522], ["O", "4i", 0.3411, 0, 0.9696], ["O", "4i", 0.3744, 0, 0.53]], "relaxed_in": "r²SCAN+rVV10", "starting_structure": "a guess, made by putting other elements into a structure that a learned potential had relaxed, and scaling its cell"}, "ground_state": {"method": "r²SCAN+rVV10", "program": "dft", "energy_above_hull_meV_per_atom": 84, "magnetic_order": "none"}, "notes_on_the_results": {"notes": ["Light that passes straight through the layers has indices of 2.241 and 2.517, which differ by 0.277.", "The static permittivity is too unsure to count as a result. A polar vibration, at 8i cm⁻¹, is too near zero to tell whether the crystal would distort, since for such a vibration a real frequency under 20 cm⁻¹ can't be told from an imaginary one. From the electrons and the real vibrations alone, the static permittivity would be 248 along b, and from 17.2 to 23.7 in the plane of a and c, with a mean of 96.3. That leaves out a polar vibration that came out imaginary or at zero, so a real crystal's value may be far higher for a field along that vibration's dipole.", "The lowest optical vibration's kinetic energy is 74% Bi and 17% Zn, and the highest one's 90% O.", "By site, the lowest vibration's kinetic energy is 37% Bi1, 36% Bi2 and 12% Zn1.", "The structure's symmetry forbids piezoelectricity.", "The remaining notes are on the crystal's structure and ground state.", "The crystal's relaxation moved far from the starting structure.", "Another structure of this formula, one built by analogy with a form of ZnSb₂O₄, in space group P4_2/mbc, lies 30 meV per atom below the crystal."]}, "run_times": {"this_property": ["r²SCAN+rVV10 finite-difference Γ-point phonons with their ground state (14 atoms, 80 k-points): 1.8 min on 16 vCPUs (AMD EPYC).", "r²SCAN DFPT permittivity and Born charges with their ground state (14 atoms, 80 k-points, further k-points of its own for the field's response): 23 s on 16 vCPUs (AMD EPYC).", "Together these used 35 vCPU-minutes."]}}